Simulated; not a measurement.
{"formula": "Rb4PbP2S8", "space_group": "Ibam", "property": "Bader charges", "method": {"name": "r²SCAN+rVV10, with Bader's analysis of the density", "program": "our DFT code", "known_error": "In our tests on over 100 crystals, our DFT code's and VASP's mean charges of an element differed by 0.01 e in the median, and by about 0.3 e at most, in perchlorates, where our DFT code's match a calculation with all the electrons."}, "notes": ["A Bader charge is not an oxidation state: in a salt it's usually smaller, and in an alloy it also counts how the atoms share the space.", "Our own script averages the atoms' charges, and gives any maximum of the density on a bond between two like atoms of a non-metal or metalloid to those atoms.", "The values leave out spin–orbit coupling.", "The remaining notes are on the crystal's structure and ground state.", "The gap in r²SCAN+rVV10 is typically 20 to 30% too narrow, by our tests.", "With spin–orbit coupling a gap in r²SCAN+rVV10 is usually too narrow, so it needn't be nearer the real one than the gap without."], "values": {"mean_charges_e": {"Rb": 0.83, "Pb": 1.17, "P": 1.61, "S": -0.96}, "mean_basin_volumes_Å3": {"Rb": 27.4, "Pb": 24.6, "P": 9.9, "S": 31.6}}, "structure": {"cell": {"a": 8.996, "b": 18.175, "c": 9.949}, "sites": [["Rb", "8g", 0, 0.2412, 0.25], ["Rb", "8j", 0.1242, 0.4155, 0], ["Pb", "4a", 0, 0, 0.25], ["P", "8j", 0.2036, 0.1275, 0], ["S", "8j", 0.0213, 0.8943, 0], ["S", "8j", 0.2488, 0.237, 0], ["S", "16k", 0.2083, 0.4204, 0.3319]], "relaxed_in": "r²SCAN+rVV10", "starting_structure": "a guess, made by putting other elements into another crystal's structure, and relaxing or resizing it with learned potentials"}, "ground_state": {"method": "r²SCAN+rVV10", "program": "our DFT code", "energy_above_hull_meV_per_atom": 0, "magnetic_order": "none"}, "run_times": {"this_property": ["Our DFT code, r²SCAN+rVV10 single point with Bader charges (30 atoms, 48 k-points): 30 s on 16 vCPUs (Intel Xeon)."]}}